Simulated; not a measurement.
{"formula": "RbBa3SbO6", "space_group": "R-3c", "property": "effective masses", "method": {"name": "r²SCAN without spin–orbit coupling or phonons, as the bare bands' conductivity masses, averaged over each edge's carriers at 300 K", "program": "The DFT code and BoltzTraP2 26.3.1", "known_error": "We have no test on bands as narrow as its holes', whose masses depend strongly on the functional, and whose real carriers often hop as small polarons, while in our tests the electrons' masses of 12 semiconductors were 8% off HSE06's."}, "notes": ["A carrier's mass is the harmonic mean over directions.", "The distance to the next band is the least at one k-point, among the states within 0.1 eV of the edge.", "Coordinates of k are in the reciprocal axes of the conventional cell.", "The remaining notes are on the crystal's structure and ground state.", "The gap in r²SCAN is typically 20 to 30% too narrow, by our tests."], "structure": {"cell": {"a": 10.171, "c": 13.217}, "sites": [["Rb", "6a", 0, 0, 0.25], ["Ba", "18e", 0.3572, 0, 0.25], ["Sb", "6b", 0, 0, 0], ["O", "36f", 0.0197, 0.1745, 0.4134]], "relaxed_in": "r²SCAN", "starting_structure": "a guess, made by putting other elements into another crystal's structure, and relaxing or resizing it with learned potentials"}, "values": {"electron_mass_mₑ": 0.44, "electron_masses_by_direction_mₑ": {"in the ab plane": 0.46, "along c": 0.41}, "electron_density_of_states_mass_mₑ": 0.43, "effective_density_of_conduction_states_at_300_K_per_cm3": 7.1e+18, "conduction_bottom_at": "Γ", "distance_to_the_next_conduction_band_eV": 0.62, "hole_mass_mₑ": 6.7, "hole_masses_by_direction_mₑ": {"in the ab plane": 5.5, "along c": 12}, "hole_density_of_states_mass_mₑ": 15, "effective_density_of_valence_states_at_300_K_per_cm3": 1.4e+21, "valence_top_at": "zone-boundary point k = (0, 0.5, 1)", "distance_to_the_next_valence_band_eV": 0.0}, "ground_state": {"method": "r²SCAN", "program": "dft", "energy_above_hull_meV_per_atom": 0, "magnetic_order": "none"}, "run_times": {"this_property": ["r²SCAN single point with band energies, 6 runs (22 atoms, 3×3×3 k-mesh): from 9 s (bands at 22 k-points) to 39 s (bands at 320 k-points) on 16 vCPUs (Intel Xeon), summing to 2.5 min.", "BoltzTraP2, band interpolation and Boltzmann transport (22 atoms, 11 bands, 402 irreducible k-points): 10 s on 4 vCPUs (AMD EPYC).", "Together these used 40 vCPU-minutes."]}}